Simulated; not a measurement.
{"formula": "LaB2C", "space_group": "Pbam", "property": "orbital make-up of the electronic states", "method": {"name": "r²SCAN, with Löwdin's projections of the states", "program": "our DFT code", "known_error": "In our tests on 61 crystals, our DFT code and VASP agreed within 0.05 eV on a centre and 1 point on a share nine times in ten, but another choice of orbitals often changes a share by 10 to 60% of itself, and typically moves a centre by 0.1 eV, or by 0.3 for an early metal's d and 0.7 for a metal's p."}, "notes": ["Our DFT code projects the states on free atoms' orbitals, made orthogonal by Löwdin's method, and our own script averages over energy, so counts and shares are approximate.", "A shell's centre is the mean energy of the middle 80% of its filled states, over all its element's atoms, and its marks are the means around their 10% and 90% points. Its count includes its share of the bonds, so a formally empty shell has one too.", "Energies are from the Fermi level, and states are counted down to −12 eV, or −17 for La 5d, B 2p and C 2p. A shell may have gaps between its marks, so its centre is a mean and needn't be a level. Weight in a distant band can pull a mark far out, and the centre too.", "Densities of states are of both spins, and are converged to about 5%, except beside narrow peaks and in dips. Those at the Fermi level are averaged over about 0.1 eV, so beside a steep edge they take in its tail.", "The rest of the states lies in shells that aren't named, such as most elements' outer s, or in no orbital, as between the atoms. Most metals' empty p shells aren't projected on, so their neighbours' counts and shares take in part of that weight.", "The d shell of La is wide enough to take in part of the neighbours' states, so its weight in the filled states and at the Fermi level can be too high.", "The f shell of La is empty in the free atom, so its count is mixed in from other states, and its weight in the filled states and at the Fermi level depends much on the projection."], "structure": {"cell": {"a": 6.816, "b": 6.901, "c": 4.194}, "sites": [["La", "4g", 0.1773, 0.1979, 0], ["B", "4h", 0.0978, 0.9045, 0.5], ["B", "4h", 0.1497, 0.4707, 0.5], ["C", "4h", 0.045, 0.6777, 0.5]], "relaxed_in": "r²SCAN", "starting_structure": "a guess, made by putting other elements into another crystal's structure, and relaxing or resizing it with learned potentials"}, "values": {"filled_shells": {"La 5d": {"electrons_per_atom": 1.9, "centre_eV": -3.37, "lower_mark_eV": -10.4, "upper_mark_eV": -0.5}, "La 4f": {"electrons_per_atom": 0.2, "centre_eV": -2.16, "lower_mark_eV": -6.4, "upper_mark_eV": -0.3}, "B 2p": {"electrons_per_atom": 2.3, "centre_eV": -4.53, "lower_mark_eV": null, "upper_mark_eV": -1.2}, "C 2p": {"electrons_per_atom": 3.3, "centre_eV": -4.62, "lower_mark_eV": -9.4, "upper_mark_eV": -1.3}}, "states_at_the_fermi_level_per_eV_per_atom": 0.2, "mean_states_per_eV_per_atom_in_ranges_from_the_fermi_level": {"−1.5 to 0 eV": 0.3, "−0.3 to 0 eV": 0.18, "0 to 0.3 eV": 0.22, "0 to 1.5 eV": 0.29}, "shares_at_the_fermi_level_percent": {"La 5d": 49, "B 2p": 24, "C 2p": 10, "La 4f": 9, "the rest": 7}, "states_at_the_fermi_level_per_eV_per_atom_of_its_element": {"La 5d": 0.4, "La 4f": 0.071, "B 2p": 0.099, "C 2p": 0.083}}, "ground_state": {"method": "r²SCAN", "program": "our DFT code", "energy_above_hull_meV_per_atom": 77, "magnetic_order": "none"}, "notes_on_the_results": {"notes": ["Part of B 2p lies far down, among the s bands, which pull its lower mark down to −11.1 eV, so that isn't given as a value.", "Within 1.5 eV of the Fermi level the density of states, per eV and atom and averaged over about 0.1 eV, is highest (0.45) at +0.75 eV. Within 1.5 eV of the Fermi level it is lowest (0.17) at −0.15 eV.", "The remaining notes are on the crystal's structure and ground state.", "Another structure of this formula, one built by analogy with a form of CeB₂C, in space group R-3m, lies 55 meV per atom below the crystal."]}, "run_times": {"this_property": ["Our DFT code, r²SCAN single point with density of states (16 atoms, 225 k-points, 1,600-point k-mesh for the density of states): 37 s on 16 vCPUs (Intel Xeon)."]}}